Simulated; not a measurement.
{"reaction": "Rh(MeCp) + H2O → RhH(MeCp)(OH)", "what": "Oxidative addition in the gas: the metal inserts into the O–H bond of H2O.", "abbreviations": {"MeCp": "methylcyclopentadienyl, C6H7"}, "about": "One reaction of two uncharged molecules in the gas. The first is a precursor for atomic layer or chemical vapour deposition, a fragment of one or the product of its earlier exchanges, and the other a co-reactant, etchant, by-product or radical that it may meet. Such reactions run where doses overlap, and are only analogues of those on a surface. The reaction was listed by rule, so the same pair may react faster in another way, and its molecules may never have been made. Each is taken as a monomer, though some, such as BH3 and many of Al's, dimerise. Formulas show which atoms are joined, and no multiple bonds.", "method": {"program": "PySCF 2.15.1, in Gaussian basis sets with density fitting. Elements beyond Kr have scalar-relativistic core potentials, and lighter ones no relativity.", "search": "The learned potential OrbMol-v2 searched each molecule's shapes, conformers and spins. It sought the path from random guesses with the bonds half made, and by drawing the free molecules together, and followed each saddle down on both sides. Isomers of one complex are taken to interconvert freely.", "structures": "The lowest few forms of each molecule and the lowest path's saddles were relaxed in ωB97X-D3(BJ), in def2-TZVP with def2-SVP on C and H. So were that path's intermediates, and the reactants' complex and the deepest one where the potential binds them by over 34 kJ/mol, in one whole spin. That functional also gave the harmonic vibrations (by finite differences), the dipoles, the Mayer bond orders and the Hirshfeld charges, whose free atoms are spherical, spin-restricted Hartree–Fock ones.", "energies": "Single points on those structures in def2-TZVPD, with no counterpoise correction. ωB97M-V is the main method, and each molecule has the spin that is lowest in it. Open shells are unrestricted, and so is a singlet saddle, pair's complex or molecule with a partly filled d shell, where ωB97X-D3(BJ) finds that lower. Those states were tested for stability only in that functional, from which the others start. The d⁰ molecules of Cr, Ru and Os were tested too, unless a doubt says otherwise, but are taken as open shells only where all four functionals prefer that by 8 kJ/mol or more, since exact exchange favours it. Other singlet molecules are restricted and untested. r²SCAN has no exact exchange, and usually puts barriers too low. Spin–orbit coupling is left out, but for the levels of free O, OH and halogen atoms, which are from separate first-order PBE0 runs in our DFT code.", "CCSD(T)": "On restricted Hartree–Fock orbitals with a frozen core, in def2-TZVPP, plus MP2's change on going to def2-QZVPP. It isn't extrapolated to a complete basis. Transition metals' outer s and p shells, and the d shells of Ga to Br and In to I, are correlated in these valence bases with no counterpoise correction, which overbinds their saddles and complexes (by up to 26 kJ/mol, or 39%, in a few tests in MP2).", "thermal_terms": "Ideal gases at 1 bar, of rigid rotors with unscaled harmonic vibrations, each in one conformer. The entropy of modes under about 100 cm⁻¹ is damped by Grimme's formula. All the methods share these terms.", "rates": "Transition-state theory from the free reactants over each saddle, with Eckart's tunnelling. That is in series with their meeting, as hard spheres 5 Å across, and with the products' parting, by detailed balance with such a meeting (or for a single product, with its falling apart at kT/h). They're forward rates, in the limit of high pressure, with any complex in a steady state. An error of 10 kJ/mol changes one eightfold at 300 °C. The shared entropies' error can be tenfold too, and isn't in the spread."}, "known_errors": ["Against measurements on small molecules, ωB97M-V missed three of our five marks. Its reaction enthalpies are off by 7 kJ/mol on average (8%) in 27 cases with no transition metal, which passed, and by 20 (24%) in 14 with one, which missed. Its 16 rates of abstraction are off threefold on average, which passed. Its 12 other rates are off twentyfold, and their changes between like cases by 106%, which missed. The worst are its only two of transition metals: Ti(NMe2)4 with NH3 is ten million times too slow, for no known reason, and Fe(CO)4 with H2, which changes spin, 20,000 times too fast. Its 20 activation energies are off by 7 kJ/mol (42%), which missed. In that order CCSD(T), which lacks that Ti case, is off by 6%, 16%, elevenfold, eightfold and 21%. Four more cases have no calculated rate. Nearly all the rates are of silanes and germanes, and none is of Mo, W, Ru, Rh or Ir, nor of an exchange between centres, a silylation, an addition to an oxo or a transfer of O.", "In 47 random cases with a rate, most of them small, a separate search from other random starts gave one over ten times higher in 1 (2%), by 300,000 times, and over ten times lower in 2.", "DFT refines only the potential's lowest saddle for a stage, unless that fails. "], "molecules": {"Rh(MeCp)": {"spin": "triplet", "other_spins_over_it_kJ_mol": {"singlet, as one determinant that mixes spins (⟨S²⟩ is 1.00 in ωB97M-V), so the pure spin's gap can be twice this": {"ωB97M-V": 26.9, "PW6B95-D3(BJ)": 24.5, "PBE0-D3(BJ)": 25.5, "r²SCAN-D4": 23.5}}, "charges_e": ["Rh +0.23"], "dipole_D": 1.52, "symmetry_number": 1}, "H2O": {"spin": "singlet", "reacting_bonds": ["O–H 0.96 Å, order 1.00"], "dipole_D": 2.05, "symmetry_number": 2}, "RhH(MeCp)(OH)": {"spin": "singlet", "reacting_bonds": ["Rh–O 1.91 Å, order 0.90", "Rh–H 1.57 Å, order 0.92"], "charges_e": ["Rh +0.33"], "dipole_D": 3.79, "symmetry_number": 1}}, "the_parted_bond_in_the_product": "O–H 2.43 Å, order 0.03", "reaction_enthalpy_at_298_K_kJ_mol": {"ωB97M-V": -97.8, "PW6B95-D3(BJ)": -103.9, "PBE0-D3(BJ)": -110.1, "r²SCAN-D4": -164.4, "CCSD(T)": -137.2, "range": "66.6 kJ/mol, 54% of their mean size", "signs": "agree"}, "of_which_zero_point_kJ_mol": 5.8, "reaction_entropy_at_298_K_J_mol_K": -161.9, "ωB97M-V_reaction_free_energy_at_1_bar_kJ_mol": {"100 °C": -37.1, "200 °C": -20.5, "300 °C": -4.1, "400 °C": 12.2}, "paths": [{"whole_spin": "singlet", "tries": 176, "path": "The lowest found. A lower one may exist.", "stages": [{"saddle_between": "the reactants' complex and the product, by descents on the potential, whose saddle is like this one", "imaginary_mode_cm-1": "1205i", "enthalpy_over_the_free_reactants_at_298_K_kJ_mol": {"ωB97M-V": 31.2, "PW6B95-D3(BJ)": 26.1, "PBE0-D3(BJ)": 19.3, "r²SCAN-D4": -21.6, "CCSD(T)": -2.2, "range": "52.8 kJ/mol, 263% of their mean size", "signs": "differ"}, "of_which_zero_point_kJ_mol": -2.5, "entropy_at_298_K_J_mol_K": -156.5, "parting": ["O–H 1.34 Å, order 0.38"], "forming": ["Rh–O 2.07 Å, order 0.49", "Rh–H 1.60 Å, order 0.60"], "charge_on_the_first_reactants_atoms_e": 0.17, "structure_Å": "Rh 0.00 0.00 0.00; C -1.98 1.37 -2.08; H -2.36 0.40 -2.44; H -2.65 1.74 -1.29; H -2.02 2.09 -2.91; C -0.57 1.24 -1.57; C 0.43 0.33 -2.07; H 0.29 -0.45 -2.81; C 1.61 0.61 -1.33; H 2.56 0.07 -1.42; C 1.43 1.85 -0.59; H 2.18 2.33 0.04; C 0.11 2.25 -0.74; H -0.37 3.11 -0.27; O -1.56 -0.57 1.23; H -1.11 -1.15 0.12; H -2.38 -0.13 0.98"}]}, {"whole_spin": "triplet", "tries": 176, "path": "The lowest found. A lower one may exist.", "stages": [{"saddle_between": "the reactants' complex and the product, by descents on the potential, whose saddle is like this one", "imaginary_mode_cm-1": "1101i", "enthalpy_over_the_free_reactants_at_298_K_kJ_mol": {"ωB97M-V": 53.1, "PW6B95-D3(BJ)": 45.5, "PBE0-D3(BJ)": 34.8, "r²SCAN-D4": -10.3, "range": "63.4 kJ/mol, 176% of their mean size", "signs": "differ"}, "of_which_zero_point_kJ_mol": -4.9, "entropy_at_298_K_J_mol_K": -139.3, "parting": ["O–H 1.48 Å, order 0.33"], "forming": ["Rh–O 2.04 Å, order 0.60", "Rh–H 1.58 Å, order 0.63"], "charge_on_the_first_reactants_atoms_e": 0.15, "spin_on_them": 1.76, "structure_Å": "Rh 0.00 0.00 0.00; C 0.09 3.04 -1.29; H -0.99 3.18 -1.14; H 0.61 3.45 -0.42; H 0.39 3.63 -2.18; C 0.42 1.59 -1.49; C -0.39 0.61 -2.14; H -1.40 0.78 -2.52; C 0.34 -0.61 -2.21; H -0.01 -1.55 -2.64; C 1.63 -0.39 -1.64; H 2.43 -1.13 -1.55; C 1.68 0.95 -1.19; H 2.53 1.44 -0.72; O -0.11 -0.61 1.94; H 0.50 0.62 1.37; H 0.72 -0.98 2.28"}], "lowest_complexes_found": [{"what": "the reactants' complex", "enthalpy_over_the_free_reactants_at_298_K_kJ_mol": {"ωB97M-V": -54.6, "PW6B95-D3(BJ)": -51.3, "PBE0-D3(BJ)": -55.0, "r²SCAN-D4": -69.5, "range": "18.2 kJ/mol, 32% of their mean size", "signs": "agree"}, "entropy_at_298_K_J_mol_K": -117.0, "parting": ["O–H 0.97 Å, order 0.97"], "forming": ["Rh–O 2.28 Å, order 0.23", "Rh–H 2.70 Å, order 0.00"], "charge_on_the_first_reactants_atoms_e": -0.17, "spin_on_them": 1.96}]}], "rates": {"whole_spin": "singlet", "°C": [100, 200, 300, 400], "log10_rate_constant_cm3_per_molecule_and_s": {"ωB97M-V": [-18.5, -17.6, -16.9, -16.4], "PW6B95-D3(BJ)": [-17.8, -17.0, -16.5, -16.0], "PBE0-D3(BJ)": [-16.9, -16.3, -15.8, -15.5], "r²SCAN-D4": [-11.6, -12.0, -12.3, -12.4], "CCSD(T)": [-14.2, -14.1, -14.0, -13.9], "range": [6.9, 5.6, 4.6, 4.0]}, "ωB97M-V_log10_chance_per_collision": [-9.3, -8.4, -7.8, -7.3], "ωB97M-V_limited_at_300_°C_by": "a saddle", "ωB97M-V_tunnelling_factor_at_the_highest_saddle": [2.7, 1.8, 1.5, 1.3]}, "doubts": ["A single product has to lose its energy in collisions, so at a reactor's low pressure the rate can be far lower, or the product may fall apart in another way.", "Some of these results are doubtful; see the notes after them."], "notes_on_the_results": {"doubts": ["The rate is the singlet path's, which the reactants in their lowest spins can reach only by a change of spin. That crossing wasn't calculated, and can make it far slower.", "The triplet path, which the reactants enter with no crossing, gives a log10 rate constant of -18.1 at 300 °C in ωB97M-V, which is what would remain if they never crossed on the way in."]}, "run_times": ["search over shapes, conformers and spins, with the learned potential OrbMol-v2, 3 runs (3 to 17 atoms): 13 to 117 s each on 4 vCPUs (AMD EPYC, Intel Xeon).", "ωB97X-D3(BJ) relaxations and vibrations, and single points in four functionals, in PySCF (14 atoms): 1,414 s on 8 vCPUs (AMD EPYC).", "ωB97X-D3(BJ) relaxations and vibrations, and single points in four functionals, in PySCF (3 atoms): 18 s on 4 vCPUs (AMD EPYC).", "ωB97X-D3(BJ) relaxations and vibrations, and single points in four functionals, in PySCF (17 atoms): 1,208 s on 16 vCPUs (AMD EPYC).", "search for a reaction's path, with the learned potential OrbMol-v2, 4 runs (17 atoms): 339 to 586 s each on 16 vCPUs (AMD EPYC, Intel Xeon).", "ωB97X-D3(BJ) saddle search and vibrations, and single points in four functionals, in PySCF, 2 runs (17 atoms): 676 to 1,004 s each on 8 vCPUs (AMD EPYC).", "CCSD(T) in a triple-zeta basis, and MP2 in that and a quadruple-zeta one, in PySCF, 3 runs (14 to 17 atoms): 3,503 to 9,643 s each on 32 vCPUs (AMD EPYC).", "ωB97X-D3(BJ) relaxation of a complex, its vibrations, and single points in four functionals, in PySCF (17 atoms): 1,323 s on 8 vCPUs (AMD EPYC).", "CCSD(T) in a triple-zeta basis, and MP2 in that and a quadruple-zeta one, in PySCF (3 atoms): 5 s on 4 vCPUs (AMD EPYC)."]}